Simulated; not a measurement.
{"formula": "Cs4PoSe", "space_group": "P4/mmm", "property": "band gap", "method": {"name": "HSE06, without phonons or spin–orbit coupling, but for the values that name the coupling", "program": "dft", "known_error": "We have no test against measurement on compounds of Po or At, and in our tests on 56 of Tl, Pb or Bi, HSE06 without spin–orbit coupling missed the measured gap by 0.5 eV on average, and was usually too wide."}, "notes": ["The change that spin–orbit coupling makes to the gap is from HSE06 made self-consistent with it.", "In our tests on 16 gaps under 4 eV, HSE06 with the coupling was 0.2 eV narrower than measured on average, and it can be 1 eV narrower in an ionic crystal.", "The remaining notes are on the crystal's structure and ground state.", "Nearly all the compounds of Po from which the hull is built are copies of like elements' compounds, so a missing competing phase is likelier than usual."], "values": {"band_gap_eV": 2.32, "gap_type": "direct", "valence_top_at": "Γ", "conduction_bottom_at": "Γ", "least_direct_gap_eV": 2.32, "band_gap_with_spin_orbit_eV": 1.84, "least_direct_gap_with_spin_orbit_eV": 1.84}, "structure": {"cell": {"a": 6.107, "c": 8.79}, "sites": [["Cs", "4i", 0, 0.5, 0.2679], ["Po", "1a", 0, 0, 0], ["Se", "1d", 0.5, 0.5, 0.5]], "relaxed_in": "r²SCAN+rVV10", "starting_structure": "a guess, made by putting other elements into another crystal's structure, with its cell estimated from like compounds, by learned potentials and a fit to DFT's volumes"}, "ground_state": {"method": "r²SCAN+rVV10", "program": "dft", "energy_above_hull_meV_per_atom": 32, "band_gap_eV": 1.8, "band_gap_with_spin_orbit_eV": 1.39, "magnetic_order": "none"}, "run_times": {"this_property": ["HSE06 single point with band energies (6 atoms, 32 k-points, bands at 2 k-points): 22 s on 16 vCPUs (AMD EPYC).", "HSE06 single point (6 atoms, 18 k-points): 8 s on 16 vCPUs (AMD EPYC).", "HSE06+SOC single point (6 atoms, 18 k-points): 2.3 min on 16 vCPUs (Intel Xeon).", "Together these used 45 vCPU-minutes."]}}